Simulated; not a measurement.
{"material": "I-43m Ca₄Al₆O₁₃(100) on Fd-3m Ge(100)", "family": "junctions of semiconductors and insulators", "design": {"substrate": "Ge", "film": "Ca4Al6O13", "fit": 1}, "method": "One abrupt interface between two stoichiometric slabs in vacuum, at 0 K, with the film strained to the substrate. Indices are on the axes of each space group's standard setting. Each crystal was relaxed beforehand in r²SCAN+rVV10 in VASP. The learned potential PET-MAD ranked its faces and endings, and with D3 chose the arrangement, and but for magnetic metals and some other magnets set the film's thinning and inner displacements and each slab's far face, which DFT holds as they are. r²SCAN+rVV10 in our DFT code (PAW, 480 eV, dipole correction) relaxed up to 6 Å on each side of the interface, and the same atoms of each slab alone, for up to three pairs of endings. The values are those of the pair with the highest work of separation less the cost of its two cuts, which is the potential's less what the bare slabs gain in DFT. Band edges are those of the unstrained bulk crystals in HSE06, plus any spin–orbit shift from r²SCAN in VASP, lined up by the atoms' potentials in each slab's middle, and followed to the interface along any field there.", "check_against_measurements": {"summary": "The valence offsets were compared with published measurements on 103 pairs, whatever face was measured, and the conduction offsets on 40, many of them derived from measured gaps. They were 0.91 and 0.93 eV off (root mean square). Half of the valence offsets were within 0.38 eV, but 19 missed by over 1 eV, and the worst by 3.9 eV. Sorted afterwards, those with a face that is said to be made neutral by a partly filled plane, or with a warning of a field, did no better than predicting no change, and those with a gap of over 6 eV were about 1.2 eV off. The work and the dipole are unchecked. About a fifth of the library was added after this comparison: most of its magnets, ordered alloys and semimetals, every crystal of over 24 atoms, and those with Pr, Nd or a noble gas.", "properties": {"valence offset": {"bar": "missed, with a mean error in a change of 0.92 eV, against a bar of 0.35 and 1.76 for predicting no change", "least_change_taken_as_resolved": "0.95 eV"}, "conduction offset": {"bar": "missed, with a mean error in a change of 0.70 eV, against a bar of 0.35 and 1.42 for predicting no change", "least_change_taken_as_resolved": "0.95 eV"}}}, "known_limit": "Our DFT code often warns that a k-mesh, which is shifted off Γ, lacks the crystal's symmetry. For 107 bulk crystals with that warning, the HSE06 gaps were within 0.1 eV of VASP's. Its effect on the slabs is untested.", "warnings": ["Nothing tests how far the two crystals would react in time, or whether this interface could be grown. Other faces, endings or oxygen contents can give very different values."], "caution": "Some of these results are doubtful; see the notes after them.", "substrate": {"formula": "Ge", "space_group": "Fd-3m", "lattice_lengths_A": [5.658, 5.658, 5.658], "face": "(100)", "cells_in_the_ending": 1, "outer_planes_before_relaxing": "Ge, Ge at 1.4 Å, Ge at 2.8 Å", "hse06_gap_eV": 0.67, "r2scan_rvv10_gap_without_spin_orbit_coupling_eV": 0.44, "spin_orbit_coupling_included": true, "bare_ionisation_energy_eV": 4.46, "bare_electron_affinity_eV": 3.79}, "film": {"formula": "Ca4Al6O13", "space_group": "I-43m", "lattice_lengths_A": [8.784, 8.784, 8.784], "face": "(100)", "cells_in_the_ending": 1, "outer_planes_before_relaxing": "CaO, Al at 1.0 Å, CaO₃ at 1.9 Å, O₂ at 2.4 Å (the cut goes through a plane of Ca₂O₄, and leaves it partly filled, with CaO)", "on_the_relaxed_bare_face": "each element's outermost atom lies at a depth of 0.0 Å for O, 0.0 Å for Ca and 0.6 Å for Al", "note": "The lattice lengths are the unstrained crystal's, and the bare levels the strained film's.", "hse06_gap_eV": 5.6, "r2scan_rvv10_gap_without_spin_orbit_coupling_eV": 4.43, "spin_orbit_coupling_included": false, "bare_ionisation_energy_eV": 6.41, "bare_electron_affinity_eV": 0.81}, "fit": "1 cell of Ca₄Al₆O₁₃(100) on 5 of Ge(100), with [001] along [01-3], in 80.0 Å² and 205 atoms; the film is strained by +1.8% and +1.8% in the plane and −2.2% along its normal", "values": {"valence_offset_eV": -3.97, "conduction_offset_eV": 0.95, "work_of_separation_J_per_m2": 0.87, "shortest_distance_across_A": 1.84, "interface_dipole_eV": -2.02, "alignment": "straddling (type I), with the lower conduction edge in Ge and the higher valence edge in Ge"}, "standard_errors": {}, "definitions": {"valence_offset_eV": "The film's valence edge less the substrate's.", "conduction_offset_eV": "The film's conduction edge less the substrate's.", "work_of_separation_J_per_m2": "The energy to part the interface into two relaxed slabs, with the film still strained.", "shortest_distance_across_A": "The shortest distance between an atom of the substrate and one of the film.", "interface_dipole_eV": "How far joining raises the film's levels against the substrate's, from where a common vacuum level puts them."}, "search": ["the learned potential PET-MAD, with D3's dispersion, relaxed 32 placings, and has a work of separation of 0.95 J/m² for this one", "Ge ends, before relaxing and in one cell of its face, in Ge, Ge at 1.4 Å, Ge at 2.8 Å", "Ca₄Al₆O₁₃ ends, before relaxing and in one cell of its face, in CaO, Al at 1.0 Å, CaO₃ at 1.9 Å, O₂ at 2.4 Å (the cut goes through a plane of Ca₂O₄, and leaves it partly filled, with CaO)", "the far face of Ge, away from the interface, is capped with hydrogen, which the count of atoms includes"], "other_endings": [], "bonding": "shortest distance across 1.84 Å (O–Ge, the film's atom first); contacts within 1.17 times their covalent radii and 0.7 Å of both atoms' shortest: O–Ge 2.5 per nm² at 1.84–1.89 Å, Al–Ge 1.2 per nm² at 2.65 Å, Ca–Ge 3.7 per nm² at 2.99–3.35 Å", "structure": {"cell_A": [[4.001, 8.002, 0.0], [-8.002, 4.001, 0.0], [0.0, 0.0, 60.48]], "symbols": "Ge Ge Ge Ge Ge Ge Ge Ge Ge Ge Ge Ge Ge Ge Ge Ge H H Ge Ge Ge Ge Ge Ge Ge Ge Ge Ge Ge Ge Ge Ge Ge Ge H H Ge Ge Ge Ge Ge Ge Ge Ge Ge Ge Ge Ge Ge Ge Ge Ge H H Ge Ge Ge Ge Ge Ge Ge Ge Ge Ge Ge Ge Ge Ge Ge Ge H H Ge Ge Ge Ge Ge Ge Ge Ge Ge Ge Ge Ge Ge Ge Ge Ge H H O Ca Al Ca O O O O O Al Al Al Al O O O O O O O Ca Ca Al Al Ca Ca O O O O O O Al Al Al Al O O O O O O O Ca Ca Al Al Ca Ca O O O O O O Al Al Al Al O O O O O O O Ca Ca Al Al Ca Ca O O O O O O Al Al Al Al O O O O O O O Ca Ca Al Al Ca Ca O O O O O O Al Al Al Al O O O O O O Ca Al Ca O", "substrate_atoms": 90, "positions_from_the_learned_potential_A": [[-4.0, 6.01, 8.49], [-4.0, 4.01, 9.86], [-2.0, 4.01, 11.27], [-2.0, 6.01, 12.69], [-4.0, 6.0, 14.11], [-4.0, 8.0, 15.52], [-2.0, 8.0, 16.94], [-2.0, 6.0, 18.35], [-4.0, 6.0, 19.77], [-4.0, 4.0, 21.18], [-2.0, 4.0, 22.6], [-2.0, 6.0, 24.01], [-4.0, 6.11, 25.39], [-3.97, 4.14, 26.75], [-2.04, 4.05, 28.31], [-1.59, 6.0, 29.8], [-2.81, 6.02, 7.54], [-5.19, 6.01, 7.55], [-4.0, 10.01, 8.49], [-4.0, 8.01, 9.86], [-2.0, 8.01, 11.27], [-2.0, 10.01, 12.69], [-4.0, 10.0, 14.11], [-4.0, 12.0, 15.52], [-6.0, 4.0, 16.94], [-2.0, 10.0, 18.35], [-4.0, 10.0, 19.77], [-4.0, 8.0, 21.18], [-2.0, 8.0, 22.6], [-2.0, 10.0, 24.01], [-4.02, 10.01, 25.49], [-4.06, 8.01, 26.95], [-1.91, 7.83, 28.13], [-1.32, 10.03, 29.0], [-2.81, 10.02, 7.54], [2.81, 6.01, 7.55], [0.01, 2.01, 8.49], [0.0, 0.01, 9.86], [-6.0, 4.01, 11.27], [-6.0, 6.01, 12.69], [-0.0, 2.0, 14.11], [-0.0, 4.0, 15.52], [-6.0, 8.0, 16.94], [-6.0, 6.0, 18.35], [0.0, 2.0, 19.77], [0.0, 0.0, 21.18], [-6.0, 4.0, 22.6], [-6.0, 6.0, 24.01], [-0.02, 1.96, 25.44], [3.92, 8.01, 26.95], [-5.95, 4.25, 28.19], [-5.87, 5.91, 30.04], [-6.81, 6.02, 7.54], [-1.19, 2.01, 7.55], [0.01, 6.01, 8.49], [0.0, 4.01, 9.86], [-6.0, 8.01, 11.27], [2.0, 6.01, 12.69], [-0.0, 6.0, 14.11], [-0.0, 8.0, 15.52], [2.0, 8.0, 16.94], [2.0, 6.0, 18.35], [0.0, 6.0, 19.77], [-0.0, 4.0, 21.18], [-6.0, 8.0, 22.6], [2.0, 6.0, 24.01], [0.02, 5.89, 25.42], [-0.0, 3.9, 26.91], [-6.06, 7.82, 28.47], [1.15, 5.87, 29.7], [1.19, 6.02, 7.54], [-1.19, 6.01, 7.55], [-4.0, 2.01, 8.49], [0.0, 8.01, 9.86], [2.0, 8.01, 11.27], [-2.0, 2.0, 12.69], [-0.0, 10.0, 14.11], [-4.0, 4.0, 15.52], [-2.0, 4.0, 16.94], [-2.0, 2.0, 18.35], [-4.0, 2.0, 19.77], [-0.0, 8.0, 21.18], [2.0, 8.0, 22.6], [-2.0, 2.0, 24.01], [-3.99, 2.03, 25.42], [0.06, 7.93, 26.72], [1.84, 8.01, 28.43], [-2.84, 2.12, 29.65], [-2.81, 2.02, 7.54], [-1.19, 10.01, 7.55], [-0.68, 7.37, 52.88], [1.28, 6.32, 52.94], [-0.48, 8.98, 52.36], [-3.2, 7.72, 51.71], [-5.3, 8.77, 51.94], [-1.96, 9.65, 51.85], [-2.99, 1.68, 52.0], [1.98, 7.26, 51.15], [-6.66, 4.41, 51.31], [-2.39, 10.82, 50.63], [0.67, 1.57, 50.32], [1.64, 8.87, 50.59], [2.64, 5.77, 50.5], [-2.62, 6.35, 50.15], [-0.95, 1.58, 49.79], [-3.78, 10.09, 49.8], [1.45, 5.31, 49.29], [-6.25, 6.42, 49.33], [0.36, 8.65, 49.4], [-5.18, 3.1, 49.37], [-4.24, 5.22, 49.23], [-0.58, 6.55, 49.25], [-0.42, 9.86, 48.4], [1.58, 3.87, 48.33], [-1.08, 1.74, 47.47], [-3.78, 9.92, 47.54], [-3.15, 2.6, 47.42], [-1.67, 9.1, 47.42], [0.1, 3.66, 47.4], [-4.95, 8.0, 47.39], [-4.08, 5.27, 46.98], [-0.75, 6.41, 46.98], [-0.42, 4.86, 46.22], [-1.43, 7.83, 46.22], [-4.41, 6.82, 46.22], [-3.4, 3.85, 46.22], [3.59, 7.84, 46.22], [-2.98, 7.5, 45.45], [-1.85, 4.17, 45.45], [-4.54, 3.32, 45.0], [-0.29, 8.35, 45.0], [-5.67, 6.56, 45.02], [0.84, 5.11, 45.02], [1.7, 7.23, 44.93], [-6.53, 4.44, 44.93], [1.59, 3.84, 44.07], [-0.41, 9.84, 44.07], [-3.02, 7.72, 43.21], [-1.81, 3.95, 43.21], [-5.14, 8.59, 43.12], [0.31, 3.09, 43.12], [-1.9, 9.71, 43.14], [-2.93, 1.96, 43.14], [1.92, 7.27, 42.69], [-6.75, 4.41, 42.68], [-2.42, 10.86, 41.92], [0.57, 1.83, 41.92], [1.59, 8.82, 41.92], [2.61, 5.85, 41.92], [-2.42, 5.84, 41.92], [-0.98, 1.5, 41.16], [-3.85, 10.17, 41.16], [1.46, 5.32, 40.7], [-6.29, 6.35, 40.7], [0.33, 8.56, 40.72], [-5.16, 3.11, 40.72], [-4.3, 5.23, 40.64], [-0.53, 6.44, 40.64], [-0.41, 9.84, 39.77], [1.59, 3.84, 39.77], [-1.02, 1.72, 38.91], [-3.81, 9.95, 38.91], [-3.14, 2.59, 38.82], [-1.69, 9.09, 38.82], [0.1, 3.71, 38.84], [-4.93, 7.96, 38.84], [-4.08, 5.27, 38.39], [-0.75, 6.41, 38.39], [-0.42, 4.86, 37.62], [-1.43, 7.83, 37.62], [-4.41, 6.82, 37.62], [-3.4, 3.85, 37.62], [3.59, 7.84, 37.62], [-2.98, 7.5, 36.86], [-1.85, 4.17, 36.86], [-4.39, 3.37, 36.27], [-0.17, 8.37, 36.54], [-5.67, 6.61, 36.37], [0.87, 5.09, 36.42], [1.71, 7.21, 36.26], [-6.41, 4.45, 36.6], [1.47, 3.82, 35.37], [-0.35, 9.77, 35.53], [-3.18, 7.75, 34.62], [-2.28, 4.02, 34.66], [-5.39, 8.4, 34.16], [0.09, 3.17, 34.41], [-1.98, 9.69, 34.89], [-2.81, 1.71, 34.61], [1.56, 6.99, 33.91], [-6.98, 4.44, 34.45], [-2.38, 10.94, 33.73], [0.11, 1.64, 33.66], [1.45, 8.64, 33.26], [2.59, 5.79, 33.11], [-2.12, 6.03, 33.84], [-1.0, 1.05, 32.5], [-3.77, 10.3, 32.86], [1.91, 5.94, 31.43], [0.01, 8.59, 32.26], [-4.91, 3.26, 32.87], [-0.48, 6.4, 32.57], [-0.61, 10.1, 31.65], [-4.03, 11.36, 30.92], [-2.08, 10.08, 30.68]], "relaxed_positions_A": [[-4.0, 6.01, 8.49], [-4.0, 4.01, 9.86], [-2.0, 4.01, 11.27], [-2.0, 6.01, 12.69], [-4.0, 6.0, 14.11], [-4.0, 8.0, 15.52], [-2.0, 8.0, 16.94], [-2.0, 6.0, 18.35], [-4.0, 6.0, 19.77], [-4.0, 4.0, 21.18], [-2.0, 4.0, 22.6], [-2.0, 6.0, 24.01], [-4.0, 6.1, 25.36], [-3.9, 4.14, 26.72], [-2.03, 4.07, 28.31], [-1.53, 5.98, 29.83], [-2.81, 6.02, 7.54], [-5.19, 6.01, 7.55], [-4.0, 10.01, 8.49], [-4.0, 8.01, 9.86], [-2.0, 8.01, 11.27], [-2.0, 10.01, 12.69], [-4.0, 10.0, 14.11], [-4.0, 12.0, 15.52], [-6.0, 4.0, 16.94], [-2.0, 10.0, 18.35], [-4.0, 10.0, 19.77], [-4.0, 8.0, 21.18], [-2.0, 8.0, 22.6], [-2.0, 10.0, 24.01], [-4.02, 10.0, 25.5], [-4.01, 7.99, 26.92], [-1.9, 7.81, 28.18], [-1.34, 10.02, 29.01], [-2.81, 10.02, 7.54], [2.81, 6.01, 7.55], [0.01, 2.01, 8.49], [0.0, 0.01, 9.86], [-6.0, 4.01, 11.27], [-6.0, 6.01, 12.69], [0.0, 2.0, 14.11], [0.0, 4.0, 15.52], [-6.0, 8.0, 16.94], [-6.0, 6.0, 18.35], [0.0, 2.0, 19.77], [0.0, 0.0, 21.18], [-6.0, 4.0, 22.6], [-6.0, 6.0, 24.01], [-0.01, 1.97, 25.43], [3.89, 8.03, 26.93], [-5.92, 4.19, 28.08], [-6.5, 5.91, 29.72], [-6.81, 6.02, 7.54], [-1.19, 2.01, 7.55], [0.01, 6.01, 8.49], [0.0, 4.01, 9.86], [-6.0, 8.01, 11.27], [2.0, 6.01, 12.69], [0.0, 6.0, 14.11], [0.0, 8.0, 15.52], [2.0, 8.0, 16.94], [2.0, 6.0, 18.35], [0.0, 6.0, 19.77], [0.0, 4.0, 21.18], [-6.0, 8.0, 22.6], [2.0, 6.0, 24.01], [0.02, 5.92, 25.41], [-0.03, 3.91, 26.88], [-6.03, 7.92, 28.4], [1.16, 5.93, 29.7], [1.19, 6.02, 7.54], [-1.19, 6.01, 7.55], [-4.0, 2.01, 8.49], [0.0, 8.01, 9.86], [2.0, 8.01, 11.27], [-2.0, 2.0, 12.69], [0.0, 10.0, 14.11], [-4.0, 4.0, 15.52], [-2.0, 4.0, 16.94], [-2.0, 2.0, 18.35], [-4.0, 2.0, 19.77], [0.0, 8.0, 21.18], [2.0, 8.0, 22.6], [-2.0, 2.0, 24.01], [-3.98, 2.02, 25.43], [0.05, 7.94, 26.74], [1.84, 8.07, 28.44], [-2.85, 2.18, 29.66], [-2.81, 2.02, 7.54], [-1.19, 10.01, 7.55], [-0.69, 7.36, 52.9], [1.28, 6.31, 52.95], [-0.49, 8.97, 52.38], [-3.21, 7.71, 51.73], [-5.31, 8.77, 51.96], [-1.97, 9.64, 51.87], [-2.99, 1.68, 52.01], [1.97, 7.25, 51.17], [-6.67, 4.4, 51.33], [-2.39, 10.82, 50.64], [0.66, 1.57, 50.33], [1.64, 8.87, 50.6], [2.64, 5.77, 50.52], [-2.62, 6.34, 50.17], [-0.96, 1.57, 49.8], [-3.79, 10.08, 49.81], [1.44, 5.31, 49.3], [-6.25, 6.42, 49.35], [0.35, 8.64, 49.41], [-5.19, 3.09, 49.39], [-4.25, 5.21, 49.25], [-0.59, 6.55, 49.27], [-0.43, 9.86, 48.41], [1.57, 3.86, 48.35], [-1.08, 1.73, 47.48], [-3.78, 9.92, 47.55], [-3.16, 2.59, 47.44], [-1.67, 9.09, 47.43], [0.1, 3.66, 47.41], [-4.96, 7.99, 47.4], [-4.09, 5.26, 47.0], [-0.75, 6.4, 47.0], [-0.43, 4.85, 46.23], [-1.44, 7.82, 46.23], [-4.41, 6.81, 46.23], [-3.4, 3.84, 46.23], [3.58, 7.83, 46.23], [-2.99, 7.5, 45.47], [-1.85, 4.16, 45.47], [-4.54, 3.32, 45.01], [-0.29, 8.35, 45.01], [-5.67, 6.56, 45.04], [0.83, 5.11, 45.04], [1.69, 7.23, 44.95], [-6.53, 4.44, 44.95], [1.58, 3.83, 44.08], [-0.42, 9.83, 44.08], [-3.03, 7.72, 43.22], [-1.81, 3.95, 43.22], [-5.15, 8.58, 43.13], [0.3, 3.08, 43.13], [-1.91, 9.71, 43.16], [-2.93, 1.96, 43.15], [1.91, 7.26, 42.7], [-6.75, 4.4, 42.7], [-2.43, 10.85, 41.93], [0.56, 1.82, 41.94], [1.59, 8.81, 41.93], [2.6, 5.84, 41.94], [-2.42, 5.83, 41.94], [-0.99, 1.5, 41.17], [-3.85, 10.17, 41.17], [1.46, 5.32, 40.71], [-6.3, 6.35, 40.72], [0.33, 8.56, 40.74], [-5.17, 3.11, 40.74], [-4.31, 5.22, 40.65], [-0.53, 6.44, 40.65], [-0.42, 9.83, 39.79], [1.58, 3.83, 39.79], [-1.03, 1.72, 38.92], [-3.81, 9.95, 38.92], [-3.14, 2.58, 38.84], [-1.7, 9.08, 38.84], [0.09, 3.71, 38.86], [-4.93, 7.96, 38.86], [-4.09, 5.26, 38.4], [-0.75, 6.4, 38.4], [-0.43, 4.85, 37.64], [-1.44, 7.82, 37.64], [-4.41, 6.81, 37.64], [-3.4, 3.84, 37.64], [3.58, 7.83, 37.64], [-2.99, 7.5, 36.87], [-1.85, 4.16, 36.87], [-4.4, 3.36, 36.3], [-0.17, 8.36, 36.56], [-5.68, 6.6, 36.39], [0.87, 5.09, 36.45], [1.7, 7.2, 36.27], [-6.41, 4.44, 36.63], [1.47, 3.81, 35.39], [-0.34, 9.76, 35.54], [-3.18, 7.73, 34.63], [-2.28, 4.02, 34.66], [-5.4, 8.41, 34.18], [0.08, 3.15, 34.46], [-1.97, 9.67, 34.9], [-2.8, 1.7, 34.64], [1.56, 6.98, 33.93], [-6.98, 4.41, 34.49], [-2.37, 10.92, 33.75], [0.06, 1.61, 33.75], [1.44, 8.63, 33.27], [2.59, 5.79, 33.12], [-2.07, 6.03, 33.89], [-1.0, 1.03, 32.55], [-3.76, 10.29, 32.88], [1.91, 5.95, 31.43], [0.0, 8.6, 32.28], [-4.88, 3.28, 32.92], [-0.47, 6.4, 32.59], [-0.56, 10.14, 31.68], [-4.03, 11.32, 30.92], [-2.04, 10.14, 30.71]], "largest_force_eV_per_A": 0.046}, "notes_on_the_results": {"warnings": ["Ca₄Al₆O₁₃'s bare levels, and so the dipole, are those of its partly filled plane, and may be far from a real surface's. So may the line-up, where the crystals hardly bond.", "The joined cell has rearranged, moving an atom of Ca in Ca₄Al₆O₁₃ by 1.5 Å, and another search could end elsewhere.", "Alone, the slab of Ge has rearranged, moving an atom of Ge by 1.2 Å, much as in the joined cell. Its bare levels are that slab's, and the work is measured against it.", "Alone, the slab of Ca₄Al₆O₁₃ has rearranged, moving an atom of O by 1.3 Å. Its bare levels are that slab's, and the work is measured against it."]}, "run_times": ["structure search with the learned potential PET-MAD and D3 (205 atoms): 456 s on 16 vCPUs (Intel Xeon).", "r²SCAN+rVV10 potentials and edges of a bulk crystal in our DFT code, 2 runs (2 to 23 atoms): 3 to 21 s each on 16 vCPUs (AMD EPYC, Intel Xeon).", "HSE06 band edges of a bulk crystal in our DFT code, 2 runs (2 to 23 atoms): 4 to 90 s each on 16 vCPUs (AMD EPYC).", "r²SCAN+rVV10 relaxation of a slab in our DFT code, 3 runs (90 to 205 atoms): 53 to 786 s each on 16 vCPUs (AMD EPYC).", "r²SCAN+rVV10 single point of a slab in our DFT code (205 atoms): 571 s on 60 vCPUs (AMD EPYC).", "r²SCAN+rVV10 single point of a slab in our DFT code, 2 runs (90 to 115 atoms): 84 to 127 s each on 16 vCPUs (AMD EPYC, Intel Xeon)."]}